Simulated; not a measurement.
{"formula": "KNa3TcO5", "space_group": "C2/m", "property": "orbital make-up of the electronic states", "method": {"name": "r²SCAN, with Löwdin's projections of the states", "program": "our DFT code", "known_error": "In our tests on 61 crystals, our DFT code and VASP agreed within 0.05 eV on a centre and 1 point on a share nine times in ten, but another choice of orbitals often changes a share by 10 to 60% of itself, and typically moves a centre by 0.1 eV, or by 0.3 for an early metal's d and 0.7 for a metal's p."}, "notes": ["Our DFT code projects the states on free atoms' orbitals, made orthogonal by Löwdin's method, and our own script averages over energy, so counts and shares are approximate.", "A shell's centre is the mean energy of the middle 80% of its filled states, over all its element's atoms, and its marks are the means around their 10% and 90% points. Its count includes its share of the bonds, so a formally empty shell has one too.", "What a shell has below the lowest energy that is counted, as in the 2s bands of N, O and F, is left out, so its count can be short.", "Energies are from the valence-band top, and states are counted down to −12 eV, or −17 for K 3p. A shell may have gaps between its marks, so its centre is a mean and needn't be a level. Weight in a distant band can pull a mark far out, and the centre too.", "The shares of the highest filled and the lowest empty state are means over any states that are degenerate with them. Those within 0.3 eV can differ, since a flatter band nearby can outweigh that state.", "The rest of the states lies in shells that aren't named, such as most elements' outer s, or in no orbital, as between the atoms. Most metals' empty p shells aren't projected on, so their neighbours' counts and shares take in part of that weight.", "The remaining notes are on the crystal's structure and ground state.", "r²SCAN can choose the wrong magnetic order, or give one to a crystal that really has none."], "caution": "The crystal's structure or ground state is in some doubt; see the notes after the results.", "structure": {"cell": {"a": 8.924, "b": 7.449, "c": 8.945, "beta": 103.99}, "sites": [["K", "4g", 0, 0.2491, 0], ["Na", "4i", 0.3129, 0, 0.2343], ["Na", "8j", 0.0967, 0.2432, 0.3864], ["Tc", "4i", 0.1936, 0, 0.7656], ["O", "4i", 0.023, 0, 0.2391], ["O", "4i", 0.2474, 0, 0.969], ["O", "4i", 0.4048, 0, 0.7498], ["O", "8j", 0.1649, 0.2135, 0.6572]], "relaxed_in": "r²SCAN", "starting_structure": "a guess, made by putting other elements into another crystal's structure, and relaxing or resizing it with learned potentials"}, "values": {"filled_shells": {"K 3p": {"electrons_per_atom": 5.9, "centre_eV": -13.85, "lower_mark_eV": -13.9, "upper_mark_eV": -13.7}, "Tc 4d": {"electrons_per_atom": 4.4, "centre_eV": -5.83, "lower_mark_eV": -6.6, "upper_mark_eV": -1.6}, "O 2p": {"electrons_per_atom": 5.0, "centre_eV": -3.72, "lower_mark_eV": -6.2, "upper_mark_eV": -2.0}}, "shares_within_0.3_eV_of_the_valence_band_top_percent": {"Tc 4d": 50, "O 2p": 46, "the rest": 5}, "shares_within_0.3_eV_of_the_conduction_band_bottom_percent": {"Tc 4d": 53, "O 2p": 41, "the rest": 6}, "shares_of_the_highest_filled_state_percent": {"Tc 4d": 49, "O 2p": 47, "the rest": 4}, "shares_of_the_lowest_empty_state_percent": {"Tc 4d": 55, "O 2p": 36, "the rest": 9}}, "ground_state": {"method": "r²SCAN", "program": "our DFT code", "energy_above_hull_meV_per_atom": 0, "magnetic_order": "antiferromagnetic"}, "notes_on_the_results": {"notes": ["The highest energy at which K 3p holds most of the states is −13.62 eV, and the next band begins 6.80 eV above that.", "The remaining notes are on the crystal's structure and ground state.", "Without a U, the gap in r²SCAN of a compound with moments on an open d shell can be several times too narrow."]}, "run_times": {"this_property": ["Our DFT code, r²SCAN single point with density of states (40 atoms, 4×4×4 k-mesh, 392-point k-mesh for the density of states, spin-polarised): 2.5 min on 16 vCPUs (AMD EPYC)."]}}